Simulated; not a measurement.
{"material": "I4/mmm OsAl₂(001) on F-43m AlSb(100)", "family": "junctions of semiconductors and insulators", "design": {"substrate": "AlSb", "film": "OsAl2", "fit": 1}, "method": "One abrupt interface between two stoichiometric slabs in vacuum, at 0 K, with the film strained to the substrate. Indices are on the axes of each space group's standard setting. Each crystal was relaxed beforehand in r²SCAN+rVV10 in VASP. The learned potential PET-MAD ranked its faces and endings, and with D3 chose the arrangement, and but for magnetic metals and some other magnets set the film's thinning and inner displacements and each slab's far face, which DFT holds as they are. r²SCAN+rVV10 in our DFT code (PAW, 480 eV, dipole correction) relaxed up to 6 Å on each side of the interface, and the same atoms of each slab alone, for up to three pairs of endings. The values are those of the pair with the highest work of separation less the cost of its two cuts, which is the potential's less what the bare slabs gain in DFT. Band edges are those of the unstrained bulk crystals in HSE06, plus any spin–orbit shift from r²SCAN in VASP, lined up by the atoms' potentials in each slab's middle, and followed to the interface along any field there.", "check_against_measurements": {"summary": "The valence offsets were compared with published measurements on 103 pairs, whatever face was measured, and the conduction offsets on 40, many of them derived from measured gaps. They were 0.91 and 0.93 eV off (root mean square). Half of the valence offsets were within 0.38 eV, but 19 missed by over 1 eV, and the worst by 3.9 eV. Sorted afterwards, those with a face that is said to be made neutral by a partly filled plane, or with a warning of a field, did no better than predicting no change, and those with a gap of over 6 eV were about 1.2 eV off. The work and the dipole are unchecked. About a fifth of the library was added after this comparison: most of its magnets, ordered alloys and semimetals, every crystal of over 24 atoms, and those with Pr, Nd or a noble gas.", "properties": {"valence offset": {"bar": "missed, with a mean error in a change of 0.92 eV, against a bar of 0.35 and 1.76 for predicting no change", "least_change_taken_as_resolved": "0.95 eV"}, "conduction offset": {"bar": "missed, with a mean error in a change of 0.70 eV, against a bar of 0.35 and 1.42 for predicting no change", "least_change_taken_as_resolved": "0.95 eV"}}}, "known_limit": "Our DFT code often warns that a k-mesh, which is shifted off Γ, lacks the crystal's symmetry. For 107 bulk crystals with that warning, the HSE06 gaps were within 0.1 eV of VASP's. Its effect on the slabs is untested.", "warnings": ["Nothing tests how far the two crystals would react in time, or whether this interface could be grown. Other faces, endings or oxygen contents can give very different values."], "caution": "Some of these results are doubtful; see the notes after them.", "substrate": {"formula": "AlSb", "space_group": "F-43m", "lattice_lengths_A": [6.165, 6.165, 6.165], "face": "(100)", "cells_in_the_ending": 2, "outer_planes_before_relaxing": "Al, Sb₂ at 1.5 Å", "on_the_relaxed_bare_face": "each element's outermost atom lies at a depth of 0.0 Å for Sb and 0.4 Å for Al", "hse06_gap_eV": 1.55, "r2scan_rvv10_gap_without_spin_orbit_coupling_eV": 1.45, "spin_orbit_coupling_included": true, "bare_ionisation_energy_eV": 5.19, "bare_electron_affinity_eV": 3.64}, "film": {"formula": "OsAl2", "space_group": "I4/mmm", "lattice_lengths_A": [3.149, 3.149, 8.285], "face": "(001)", "cells_in_the_ending": 1, "outer_planes_before_relaxing": "Al, Os at 1.3 Å, Al at 2.7 Å", "on_the_relaxed_bare_face": "each element's outermost atom lies at a depth of 0.0 Å for Al and 1.4 Å for Os", "note": "The lattice lengths are the unstrained crystal's, and the bare levels the strained film's.", "hse06_gap_eV": 1.03, "r2scan_rvv10_gap_without_spin_orbit_coupling_eV": 0.5, "spin_orbit_coupling_included": true, "bare_ionisation_energy_eV": 3.84, "bare_electron_affinity_eV": 2.81}, "fit": "4 cells of OsAl₂(001) on 2 of AlSb(100), with [100] along [001], in 38.0 Å² and 104 atoms; the film is strained by −2.1% and −2.1% in the plane and +2.2% along its normal", "values": {"valence_offset_eV": -0.19, "conduction_offset_eV": -0.71, "work_of_separation_J_per_m2": 1.81, "shortest_distance_across_A": 2.71, "interface_dipole_eV": -1.54, "alignment": "staggered (type II), with the lower conduction edge in OsAl₂ and the higher valence edge in AlSb"}, "standard_errors": {}, "definitions": {"valence_offset_eV": "The film's valence edge less the substrate's.", "conduction_offset_eV": "The film's conduction edge less the substrate's.", "work_of_separation_J_per_m2": "The energy to part the interface into two relaxed slabs, with the film still strained.", "shortest_distance_across_A": "The shortest distance between an atom of the substrate and one of the film.", "interface_dipole_eV": "How far joining raises the film's levels against the substrate's, from where a common vacuum level puts them."}, "search": ["the learned potential PET-MAD, with D3's dispersion, relaxed 32 placings of 2 pairs of endings, and has a work of separation of 1.71 J/m² for this one", "AlSb(100) is made neutral by a partly filled outer plane, and ends, before relaxing and in 2 cells of its face, in Al, Sb₂ at 1.5 Å", "OsAl₂ ends, before relaxing and in one cell of its face, in Al, Os at 1.3 Å, Al at 2.7 Å"], "other_endings": ["in the same DFT with AlSb ending in Sb, Al₂ at 1.5 Å, which ranks 0.15 J/m² behind: valence offset −0.31 eV, conduction offset −0.83 eV, dipole −2.13 eV and work of separation 1.97 J/m², with a bare ionisation energy of 5.66 eV for AlSb and Al–Al nearest across (its joined cell's furthest atom, of Al, moved 0.73 Å; less sure, for a field in a slab, next to no gap in the joined cell and states deep in a bare slab's gap)"], "bonding": "shortest distance across 2.71 Å (Al–Sb, the film's atom first); contacts within 1.17 times their covalent radii and 0.7 Å of both atoms' shortest: Al–Sb 5.3 per nm² at 2.71 Å, Al–Al 10.5 per nm² at 2.71–2.80 Å, Os–Al 2.6 per nm² at 2.97 Å", "structure": {"cell_A": [[4.359, 4.359, 0.0], [-4.359, 4.359, 0.0], [0.0, 0.0, 61.44]], "symbols": "Al Sb Sb Al Al Sb Sb Al Al Sb Sb Al Al Sb Sb Al Al Sb Sb Al Al Sb Sb Al Al Sb Sb Al Al Sb Sb Al Al Os Al Al Os Al Al Os Al Al Os Al Al Os Al Al Os Al Al Os Al Al Os Al Al Os Al Al Os Al Al Os Al Al Os Al Al Os Al Al Os Al Al Os Al Al Os Al Al Os Al Al Os Al Al Os Al Al Os Al Al Os Al Al Os Al Al Os Al Al Os Al", "substrate_atoms": 32, "positions_from_the_learned_potential_A": [[0.01, 0.04, 7.37], [1.92, 4.37, 6.63], [-1.9, 4.37, 6.64], [-2.16, 6.55, 8.22], [-2.18, 2.19, 8.22], [0.01, 2.14, 9.81], [0.01, 6.58, 9.81], [-0.0, 0.0, 11.35], [-0.0, 4.36, 11.35], [2.18, 4.36, 12.89], [-2.18, 4.36, 12.89], [-2.18, 6.54, 14.43], [-2.18, 2.18, 14.43], [0.0, 2.18, 15.97], [0.0, 6.54, 15.97], [0.0, 0.0, 17.51], [-0.0, 4.36, 17.51], [2.18, 4.36, 19.05], [-2.18, 4.36, 19.05], [-2.18, 6.54, 20.59], [-2.18, 2.18, 20.59], [0.0, 2.18, 22.14], [0.0, 6.54, 22.14], [0.0, 0.0, 23.68], [-0.0, 4.36, 23.68], [2.16, 4.35, 25.21], [-2.16, 4.36, 25.21], [2.17, 2.17, 26.76], [2.17, 6.54, 26.76], [-0.01, 1.95, 28.24], [-0.01, 6.73, 28.24], [0.19, 4.34, 29.38], [-4.33, 4.35, 54.81], [-2.15, 4.35, 53.45], [-4.34, 4.35, 52.13], [-2.16, 4.35, 50.59], [-4.34, 4.35, 49.27], [-2.16, 4.35, 47.91], [-4.34, 4.35, 46.39], [-2.16, 4.35, 45.03], [-4.34, 4.35, 43.68], [-2.16, 4.35, 42.16], [-4.34, 4.35, 40.8], [-2.16, 4.35, 39.44], [-4.34, 4.35, 37.92], [-2.16, 4.35, 36.57], [-4.34, 4.35, 35.21], [-2.11, 4.35, 33.69], [-4.34, 4.35, 32.48], [-2.21, 4.35, 31.01], [-2.15, 6.53, 54.81], [0.03, 6.53, 53.45], [-2.16, 6.53, 52.13], [0.02, 6.53, 50.59], [-2.16, 6.53, 49.27], [0.02, 6.53, 47.91], [-2.16, 6.53, 46.39], [0.02, 6.53, 45.03], [-2.16, 6.53, 43.68], [0.02, 6.53, 42.16], [-2.16, 6.53, 40.8], [0.02, 6.53, 39.44], [-2.16, 6.53, 37.92], [0.02, 6.53, 36.57], [-2.16, 6.53, 35.22], [0.02, 6.48, 33.68], [-2.16, 6.52, 32.41], [0.02, 6.67, 30.95], [-2.15, 2.17, 54.81], [0.03, 2.17, 53.45], [-2.16, 2.17, 52.13], [0.02, 2.17, 50.59], [-2.16, 2.17, 49.27], [0.02, 2.17, 47.91], [-2.16, 2.17, 46.39], [0.02, 2.17, 45.03], [-2.16, 2.17, 43.68], [0.02, 2.17, 42.16], [-2.16, 2.17, 40.8], [0.02, 2.17, 39.44], [-2.16, 2.17, 37.92], [0.02, 2.17, 36.57], [-2.16, 2.17, 35.22], [0.02, 2.21, 33.68], [-2.16, 2.17, 32.41], [0.02, 2.02, 30.95], [0.03, 4.35, 54.81], [2.2, 4.35, 53.45], [0.02, 4.35, 52.13], [2.2, 4.35, 50.59], [0.02, 4.35, 49.27], [2.2, 4.35, 47.91], [0.02, 4.35, 46.39], [2.2, 4.35, 45.03], [0.02, 4.35, 43.68], [2.2, 4.35, 42.16], [0.02, 4.35, 40.8], [2.2, 4.35, 39.44], [0.02, 4.35, 37.92], [2.2, 4.35, 36.57], [0.02, 4.35, 35.27], [2.16, 4.35, 33.67], [0.02, 4.35, 32.21], [2.29, 4.34, 30.95]], "relaxed_positions_A": [[0.01, 0.04, 7.37], [1.92, 4.37, 6.63], [-1.9, 4.37, 6.64], [-2.16, 6.55, 8.22], [-2.18, 2.19, 8.22], [0.01, 2.14, 9.81], [0.01, 6.58, 9.81], [0.0, 0.0, 11.35], [0.0, 4.36, 11.35], [2.18, 4.36, 12.89], [-2.18, 4.36, 12.89], [-2.18, 6.54, 14.43], [-2.18, 2.18, 14.43], [0.0, 2.18, 15.97], [0.0, 6.54, 15.97], [0.0, 0.0, 17.51], [0.0, 4.36, 17.51], [2.18, 4.36, 19.05], [-2.18, 4.36, 19.05], [-2.18, 6.54, 20.59], [-2.18, 2.18, 20.59], [0.0, 2.18, 22.14], [0.0, 6.54, 22.14], [0.0, 0.0, 23.68], [0.0, 4.36, 23.68], [2.16, 4.36, 25.21], [-2.16, 4.36, 25.21], [2.17, 2.17, 26.76], [2.17, 6.54, 26.76], [-0.01, 1.91, 28.27], [-0.01, 6.79, 28.27], [0.07, 4.35, 29.36], [-4.33, 4.35, 54.81], [-2.15, 4.35, 53.46], [-4.33, 4.35, 52.13], [-2.15, 4.35, 50.59], [-4.33, 4.35, 49.27], [-2.15, 4.35, 47.92], [-4.33, 4.35, 46.39], [-2.15, 4.35, 45.04], [-4.33, 4.35, 43.68], [-2.15, 4.35, 42.16], [-4.33, 4.35, 40.8], [-2.15, 4.35, 39.45], [-4.33, 4.35, 37.93], [-2.15, 4.35, 36.57], [-4.33, 4.35, 35.2], [-2.13, 4.35, 33.69], [-4.33, 4.35, 32.47], [-2.18, 4.35, 30.99], [-2.15, 6.53, 54.81], [0.03, 6.53, 53.46], [-2.15, 6.53, 52.13], [0.03, 6.53, 50.59], [-2.15, 6.53, 49.27], [0.03, 6.53, 47.92], [-2.15, 6.53, 46.39], [0.03, 6.53, 45.04], [-2.15, 6.53, 43.68], [0.03, 6.53, 42.16], [-2.15, 6.53, 40.8], [0.03, 6.53, 39.45], [-2.15, 6.53, 37.93], [0.03, 6.53, 36.57], [-2.15, 6.53, 35.21], [0.03, 6.5, 33.7], [-2.15, 6.53, 32.42], [0.03, 6.64, 30.97], [-2.15, 2.17, 54.81], [0.03, 2.17, 53.46], [-2.15, 2.17, 52.13], [0.03, 2.17, 50.59], [-2.15, 2.17, 49.27], [0.03, 2.17, 47.92], [-2.15, 2.17, 46.39], [0.03, 2.17, 45.04], [-2.15, 2.17, 43.68], [0.03, 2.17, 42.16], [-2.15, 2.17, 40.8], [0.03, 2.17, 39.45], [-2.15, 2.17, 37.93], [0.03, 2.17, 36.57], [-2.15, 2.17, 35.21], [0.03, 2.2, 33.7], [-2.15, 2.17, 32.42], [0.03, 2.06, 30.97], [0.03, 4.35, 54.81], [2.21, 4.35, 53.46], [0.03, 4.35, 52.13], [2.21, 4.35, 50.59], [0.03, 4.35, 49.27], [2.21, 4.35, 47.92], [0.03, 4.35, 46.39], [2.21, 4.35, 45.04], [0.03, 4.35, 43.68], [2.21, 4.35, 42.16], [0.03, 4.35, 40.8], [2.21, 4.35, 39.45], [0.03, 4.35, 37.93], [2.21, 4.35, 36.57], [0.03, 4.35, 35.23], [2.18, 4.35, 33.69], [0.03, 4.35, 32.33], [2.24, 4.35, 30.98]], "largest_force_eV_per_A": 0.057}, "notes_on_the_results": {"warnings": ["Alone, the slab of AlSb has states deep in its gap, as a face that isn't fully reconstructed does. Its bare levels, the dipole and the work may therefore be far from a real surface's, and so may the line-up where the crystals hardly bond.", "The slab of OsAl₂ carries a field, by which its levels are put 0.23 eV higher at the interface than in its middle. The values are less sure for that.", "Alone, the slab of OsAl₂ has states deep in its gap, as a face that isn't fully reconstructed does. Its bare levels, the dipole and the work may therefore be far from a real surface's, and so may the line-up where the crystals hardly bond.", "The joined cell has next to no gap in r²SCAN, so the offsets depend on how the states there are filled.", "Alone, the slab of AlSb has rearranged, moving an atom of Al by 1.8 Å. Its bare levels are that slab's, and the work is measured against it."]}, "run_times": ["structure search with the learned potential PET-MAD and D3 (104 atoms): 178 s on 16 vCPUs (AMD EPYC).", "r²SCAN+rVV10 potentials and edges of a bulk crystal in our DFT code, 2 runs (2 to 3 atoms): 3 to 8 s each on 16 vCPUs (AMD EPYC).", "HSE06 band edges of a bulk crystal in our DFT code, 2 runs (2 to 3 atoms): 5 to 15 s each on 16 vCPUs (AMD EPYC).", "r²SCAN+rVV10 relaxation of a slab in our DFT code, 5 runs (32 to 104 atoms): 57 to 932 s each on 16 vCPUs (AMD EPYC).", "r²SCAN+rVV10 single point of a slab in our DFT code, 5 runs (32 to 104 atoms): 30 to 227 s each on 16 vCPUs (AMD EPYC, Intel Xeon)."]}